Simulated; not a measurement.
{"property": "local vibrational modes of a defect", "host": "α-Al₂O₃", "formula": "Al2O3", "defect": "Be on a site of Al", "symbol": "Be_Al", "charge": "+2", "space_group_of_the_host": "R-3c", "series": ["Local modes of an atom on a site of Al in α-Al₂O₃", "Local modes of Be_Al in α-Al₂O₃, by charge", "Local modes of Be_Al(+2) across hosts"], "method": "Every value is calculated by DFT, and not measured, in the plane-wave PAW program VASP 6.6.1, and is in the meta-GGA r²SCAN unless it's under another method's name. The cell has 80 sites, on the lattice of r²SCAN in our DFT code, with one mean-value k-point, a cutoff of 500 eV and the PAW files Al, Be and O_GW_new. Its charge has a uniform background, and its forces no correction for that. Each run began with a rough one in PBEsol, from neutral atoms, whose mismatch in charge can set off a BRMIX warning there. The form and spin that it starts from were the lowest at this charge in HSE06, in a search of many sites, shapes and spins in our DFT code, on an earlier build, in which this charge is stable for some Fermi levels. That leaves out states whose carrier spreads into the host's bands. Such a search misses a lower form in about 4% of cases. r²SCAN relaxed that start, and moved the light atom (Be#1) by ±0.02 Å along three axes. The other force constants began as the perfect supercell's in r²SCAN, with guessed springs for new bonds. Those that a local mode needs were then calculated, by further moves along it, until at least 95% of it lay along calculated moves. That analysis is by our own code. To compare methods, the screened hybrid HSE06 and the GGAs PBEsol and RPBE were each set to relax the defect in that cell, and to move it there along the highest of those modes, up to three (only the highest of a degenerate set), allowing for a small change in their shape. All keep that one lattice. Each method's own would change its values. There is no dispersion term, spin–orbit coupling, temperature or zero-point expansion of the lattice.", "lab_check": "For modes of heavier atoms, r²SCAN passed a check against 45 measured lines in semiconductors, with none in an oxide. It found no mode for one. Its harmonic values of the rest were 2.0% off on average and 9% at worst, and its changes between defects in one host were 8% off, with the right sign in 269 of the 270 that were over 3%. HSE06 was about 2% off, and PBEsol and RPBE 3 to 4% too low. Over both H and heavier atoms, 45 isotope shifts were 4.6% off. Most of the measured lines were read in abstracts, reviews and tables, and no mode in a gap of the host's bands was among them.", "known_error": "In 95 defects in oxides, nitrides and other crystals with wide gaps, a cell of about twice this size changed local modes by 0.5% on average and 2.6% at most, but for one that relaxed otherwise. A 2×2×2 k-mesh changed those of about 120 defects by 0.2% on average and 3% at most. Harder PAW files at 950 eV changed 115 defects' modes by 0.5% on average and 7% at most. Moving every atom changed three defects' by at most 0.2%. A mode near a band's edge can count as local in one cell and not in another, and one can be missed if it's weakly localised, above all in a gap, or if it lies mostly on a displaced neighbour. Under 1,000 cm⁻¹ HSE06's values, which come from its forces, are now and then rough. ", "definitions": "A local mode here lies outside the perfect crystal's phonon bands (over 1% above their top, or in a gap and 2.5% clear of them), and has at least 30% of its kinetic energy on the light atoms and their neighbours. The defect's other atoms may have modes of their own, which are given apart, and only where they were calculated and lie over 2% above the bands. The point group is that of the atoms within about 3 Å of the defect, to 0.05 Å. Modes that it makes degenerate are given as one, at their mean, since the cell's shape and its k-points can split them, and can lower the point group too. Wavenumbers are harmonic unless they're called anharmonic, and are for each element's commonest isotope. Whether a mode shows in infrared absorption or Raman scattering isn't calculated. A light atom's force constants and own wavenumbers are with every other atom held, along its three principal axes, and aren't lines of a spectrum. Its quartiles are those of the wavenumbers among which its kinetic energy along that axis is shared once all atoms move. Inside the host's bands these are rough, since they rest mostly on the perfect crystal's force constants, and are no sharp lines. A small v is a vacancy.", "notes": ["In the search this charge was not stable in r²SCAN, so it may not occur in equilibrium.", "In the search another spin lay within about 0.1 eV, so its spin is undecided."], "structure_in_r²SCAN": {"shape": "One Be lies 0.83 Å from a 6-fold site of Al, with 3 O at 1.58 Å.", "point_group": "C3", "atoms_Å": {"Be#1": "0.000 0.000 0.000", "O#2": "-1.578 0.095 -0.007", "O#3": "0.711 -1.413 -0.006", "O#4": "0.869 1.324 0.000", "O#5": "-1.670 -2.844 -4.375", "O#6": "-0.739 -1.361 2.333", "O#7": "-3.200 -2.700 -6.327", "O#8": "-6.219 -0.020 -4.368"}, "largest_force_left_eV/Å": 0.005}, "electrons_in_r²SCAN": {"net_spin_μB": 3, "moments_in_the_atoms'_spheres_μB": {"O#2": 0.05, "O#4": 0.05, "O#5": 0.18, "O#6": 0.58, "O#7": 0.6, "O#8": 0.17}, "least_gap_within_one_spin_at_the_k_point_eV": 0.48, "energies_of_other_net_spins_above_it_unrelaxed_eV": {"1 μB": 0.03, "5 μB": 8.1}}, "top_of_the_host's_phonon_bands_in_r²SCAN": "877 cm⁻¹, from the force constants of a perfect cell of 190 sites. Those lack the long-range field of the longest longitudinal optical waves, which may lie higher, or in a gap. Without that field a gap among the optical bands can also close, and a mode in it then isn't listed.", "local_modes": [{"r²SCAN_wavenumber_cm⁻¹": 914, "degeneracy": 2, "split_in_this_cell_into_cm⁻¹": [916, 911], "lies": "4% above the host's phonon bands, but so near them that the longest longitudinal optical waves, which the cell lacks, may reach it", "shares_of_its_kinetic_energy": {"Be#1": 0.6, "O#2": 0.08, "O#3": 0.08, "O#4": 0.08}, "by_method_cm⁻¹": {"r²SCAN": 916, "HSE06": 934, "PBEsol": 900, "RPBE": 914}, "methods'_range_as_%_of_their_mean": 3.7}], "light_atoms_in_r²SCAN": [{"atom": "Be#1", "neighbours_Å": {"O#2": 1.581, "O#3": 1.582, "O#4": 1.584}, "principal_axes": [{"axis": "-0.86 0.51 0.00", "force_constant_eV/Å²": 20.7, "own_wavenumber_cm⁻¹": 791, "quartiles_cm⁻¹": [600, 920, 920]}, {"axis": "0.51 0.86 0.01", "force_constant_eV/Å²": 20.5, "own_wavenumber_cm⁻¹": 786, "quartiles_cm⁻¹": [600, 910, 910]}, {"axis": "0.00 0.00 1.00", "force_constant_eV/Å²": 5.89, "own_wavenumber_cm⁻¹": 421, "quartiles_cm⁻¹": [350, 380, 440]}]}], "bonds_by_method_Å": {"mean from Be#1 to O#2, O#3 and O#4": {"r²SCAN": 1.582, "HSE06": 1.582, "PBEsol": 1.587, "RPBE": 1.583}}, "host_crystal": {"primitive_cell_Å": ["-4.7596 0.0000 0.0000", "2.3798 -4.1219 0.0000", "-2.3798 1.3740 4.3321"], "supercell_matrices": {"80 sites": [[-2, -2, 0], [-2, 0, 0], [0, 0, -2]]}}, "run_times": ["r²SCAN relaxation, force constants and local modes, in VASP, in the small cell (80 atoms): 4,021 s on 16 vCPUs (AMD EPYC).", "HSE06 relaxation and displacements, in VASP, in the small cell (80 atoms): 1,860 s on 32 vCPUs (Intel Xeon).", "PBEsol relaxation and displacements, in VASP, in the small cell (80 atoms): 425 s on 16 vCPUs (Intel Xeon).", "RPBE relaxation and displacements, in VASP, in the small cell (80 atoms): 515 s on 16 vCPUs (AMD EPYC).", "r²SCAN single point at another spin, in VASP, in the small cell, 2 runs (80 atoms): 122 to 124 s each on 16 vCPUs (AMD EPYC, Intel Xeon)."]}